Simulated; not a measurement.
{"material": "amorphous Ge₂₅Te₄₉.₅Se₂₅.₅", "family": "chalcogenide glasses", "design": {"Ge": 25, "As": 0, "Sb": 0, "Si": 0, "Ga": 0, "chalcogens": {"Te": 66, "Se": 34}}, "nominal_atomic_percent": {"Ge": 25, "Te": 49.5, "Se": 25.5}, "method": "One small cell of this glass, which a learned potential quenched from the melt. r²SCAN-D3 in the DFT code relaxed the atoms without spin, in a cell whose volume the potential had set, and HSE06 was run on the result. A gap lies between a cell's highest filled and lowest empty levels at Γ. The gap without tail states leaves about four orbitals per hundred atoms out of each band. The formation energy is from the elements' crystals, with no correction. The quench is many orders of magnitude faster than any real melt's, and the glass has no hydrogen or pores, so a deposited film may be denser or lighter. This composition may crystallise or unmix when it is really melted. In tests r²SCAN-D3 lowered the potential's resting cells by 20 to 75 meV/atom, so the potential's structures are approximate.", "check_against_measurements": "None of these values has been checked against measurements.", "atoms_in_the_cell": {"Ge": 20, "Se": 20, "Te": 39}, "shows_crystalline_order": false, "formation_energy_ev_per_atom": -0.037, "r2scan_gap_ev": 0.686, "r2scan_gap_without_tail_states_ev": 1.264, "hse06_gap_ev": 0.98, "hse06_gap_without_tail_states_ev": 1.698, "relaxation": {"converged": true, "steps": 17, "energy_change_ev": -2.459, "largest_force_left_ev_per_angstrom": 0.049}, "structure_from_the_learned_potential": {"cubic_cell_side_angstrom": 13.956, "positions_angstrom": {"Ge": [[8.523, 0.314, 11.415], [6.2, 6.189, 13.758], [7.498, 2.022, 7.721], [12.776, 7.075, 4.586], [9.875, 9.205, 7.118], [6.322, 3.872, 6.6], [13.919, 10.427, 0.548], [6.81, 12.716, 0.319], [11.966, 6.587, 9.064], [7.189, 2.906, 13.281], [0.72, 0.623, 5.362], [11.922, 9.652, 1.843], [3.529, 3.347, 13.487], [2.395, 3.072, 3.11], [8.249, 2.328, 10.018], [5.735, 9.748, 0.146], [12.831, 13.331, 2.415], [3.191, 6.536, 2.098], [9.282, 12.685, 8.115], [1.43, 9.886, 11.845]], "Se": [[12.029, 8.72, 8.034], [0.527, 2.856, 4.566], [3.724, 4.868, 3.889], [6.465, 3.452, 11.076], [5.29, 2.148, 0.59], [6.419, 13.307, 11.95], [7.989, 4.787, 0.473], [0.904, 12.323, 1.699], [9.725, 5.795, 9.241], [7.052, 11.834, 8.282], [1.591, 3.518, 0.899], [13.299, 10.982, 12.245], [9.152, 1.501, 13.417], [1.833, 9.024, 0.074], [12.675, 13.411, 4.798], [2.659, 13.319, 4.831], [4.051, 5.59, 12.869], [7.984, 10.623, 0.204], [10.462, 11.422, 6.487], [10.834, 5.828, 5.179]], "Te": [[2.245, 8.47, 3.822], [9.298, 2.859, 3.874], [3.888, 2.991, 7.281], [5.1, 9.239, 11.591], [9.106, 7.765, 5.053], [2.732, 2.229, 11.254], [10.368, 12.684, 10.495], [12.636, 1.204, 12.787], [13.943, 12.096, 8.531], [12.472, 1.801, 1.506], [10.775, 11.988, 1.55], [12.48, 9.656, 4.393], [0.78, 6.546, 6.231], [7.474, 10.566, 4.41], [3.697, 5.696, 8.362], [5.818, 7.717, 1.929], [3.949, 10.46, 7.386], [0.904, 0.672, 7.986], [9.612, 0.96, 6.76], [7.284, 7.433, 11.776], [10.123, 8.02, 0.837], [6.71, 13.212, 4.49], [13.423, 4.775, 7.868], [7.901, 9.395, 8.803], [1.266, 0.163, 12.279], [13.035, 6.876, 11.427], [1.323, 7.866, 10.208], [13.714, 6.475, 2.22], [6.3, 6.217, 7.707], [7.922, 0.306, 2.231], [6.824, 3.943, 4.052], [10.476, 3.636, 10.397], [4.479, 11.821, 1.111], [4.767, 9.396, 4.909], [1.264, 10.494, 6.682], [11.35, 5.56, 1.137], [3.213, 11.578, 11.068], [3.732, 0.855, 3.038], [5.441, 0.44, 7.826]]}}, "structure_relaxed_by_dft": {"cubic_cell_side_angstrom": 13.956, "positions_angstrom": {"Ge": [[8.329, 0.266, 11.214], [6.243, 6.107, 13.643], [7.507, 2.046, 7.639], [13.183, 7.11, 4.583], [9.966, 9.197, 7.294], [6.402, 3.921, 6.439], [13.633, 10.339, 0.473], [6.723, 12.803, 0.144], [12.074, 6.415, 9.055], [7.081, 2.772, 13.21], [0.663, 0.926, 5.202], [11.791, 9.653, 1.965], [3.553, 3.284, 13.409], [2.611, 3.419, 3.174], [8.214, 2.382, 9.95], [5.711, 9.816, 13.824], [12.543, 13.347, 2.366], [3.176, 7.072, 2.232], [9.341, 12.714, 8.064], [1.151, 9.608, 11.78]], "Se": [[12.064, 8.675, 8.318], [0.623, 3.201, 4.504], [3.771, 5.334, 3.932], [6.438, 3.5, 11.063], [5.205, 1.954, 0.501], [6.244, 13.293, 11.698], [7.823, 4.588, 0.603], [0.547, 12.301, 1.529], [9.892, 5.483, 8.844], [7.153, 11.723, 7.992], [1.735, 3.271, 0.985], [12.973, 10.613, 12.143], [8.986, 1.352, 13.284], [1.662, 9.069, 0.095], [12.651, 13.624, 4.744], [2.47, 13.684, 4.204], [4.072, 5.534, 12.834], [7.911, 10.63, 13.838], [10.601, 11.362, 6.573], [11.299, 5.994, 5.598]], "Te": [[3.04, 9.156, 4.005], [9.186, 2.761, 3.771], [3.943, 2.877, 6.889], [5.25, 8.851, 11.423], [9.411, 7.654, 5.226], [2.501, 2.374, 11.211], [10.306, 12.7, 10.501], [12.516, 1.052, 12.767], [13.882, 12.524, 8.498], [12.285, 1.801, 1.432], [10.441, 11.888, 1.903], [12.775, 9.639, 4.368], [1.179, 6.906, 6.29], [7.377, 10.333, 3.98], [3.712, 5.115, 8.682], [5.828, 7.772, 1.666], [3.616, 10.174, 8.456], [0.691, 1.144, 7.802], [9.554, 0.908, 6.587], [7.544, 7.32, 11.818], [10.063, 8.035, 0.925], [6.627, 13.01, 4.427], [13.885, 4.955, 7.766], [7.965, 9.495, 8.97], [1.181, 0.313, 12.416], [12.949, 6.361, 11.535], [1.245, 7.424, 10.395], [13.735, 6.264, 2.15], [6.232, 6.05, 7.943], [7.849, 0.431, 2.356], [6.818, 4.166, 3.881], [10.469, 3.559, 10.474], [4.285, 11.791, 0.637], [5.443, 9.028, 5.394], [1.261, 10.756, 6.999], [11.184, 5.535, 1.583], [3.002, 11.254, 10.909], [4.274, 1.514, 3.914], [5.33, 0.612, 7.935]]}}, "run_times": ["a learned potential's quench at 0.5 K/ps in LAMMPS, 4 melts to a run, 4 runs (400 atoms): 5,536 to 6,316 s each on 4 vCPUs (AMD EPYC).", "a learned potential's quench of 6 small cells in LAMMPS (79 atoms): 238 s on 4 vCPUs (AMD EPYC).", "r²SCAN-D3 relaxation, 6 runs (79 to 81 atoms): 260 to 714 s each on 16 vCPUs (AMD EPYC, Intel Xeon).", "r²SCAN-D3 single point, 6 runs (79 to 81 atoms): 12 to 42 s each on 16 vCPUs (AMD EPYC, Intel Xeon).", "HSE06 single point, 6 runs (79 to 81 atoms): 35 to 123 s each on 16 vCPUs (AMD EPYC, Intel Xeon)."]}